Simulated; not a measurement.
{"material": "amorphous Ge₂₁Si₁₅Se₆₄", "family": "chalcogenide glasses", "design": {"Ge": 21, "As": 0, "Sb": 0, "Si": 15, "Ga": 0, "chalcogens": {"Se": 100}}, "nominal_atomic_percent": {"Ge": 21, "Si": 15, "Se": 64.0}, "method": "One small cell of this glass, which a learned potential quenched from the melt. r²SCAN-D3 in the DFT code relaxed the atoms without spin, in a cell whose volume the potential had set, and HSE06 was run on the result. A gap lies between a cell's highest filled and lowest empty levels at Γ. The gap without tail states leaves about four orbitals per hundred atoms out of each band. The formation energy is from the elements' crystals, with no correction. The quench is many orders of magnitude faster than any real melt's, and the glass has no hydrogen or pores, so a deposited film may be denser or lighter. This composition may crystallise or unmix when it is really melted. In tests r²SCAN-D3 lowered the potential's resting cells by 20 to 75 meV/atom, so the potential's structures are approximate.", "check_against_measurements": "None of these values has been checked against measurements.", "atoms_in_the_cell": {"Ge": 17, "Se": 51, "Si": 12}, "shows_crystalline_order": false, "formation_energy_ev_per_atom": -0.292, "r2scan_gap_ev": 0.815, "r2scan_gap_without_tail_states_ev": 1.962, "hse06_gap_ev": 1.187, "hse06_gap_without_tail_states_ev": 2.522, "relaxation": {"converged": true, "steps": 14, "energy_change_ev": -1.716, "largest_force_left_ev_per_angstrom": 0.048}, "structure_from_the_learned_potential": {"cubic_cell_side_angstrom": 13.633, "positions_angstrom": {"Ge": [[5.255, 7.475, 2.759], [11.439, 4.331, 1.643], [6.07, 2.046, 7.521], [5.313, 5.149, 0.677], [0.416, 9.149, 11.036], [12.727, 7.416, 13.263], [0.511, 0.039, 0.649], [1.442, 0.118, 7.334], [10.711, 8.4, 0.897], [7.573, 4.536, 10.065], [4.004, 4.532, 11.004], [8.887, 8.921, 7.185], [2.305, 7.89, 4.59], [10.032, 1.28, 5.057], [8.831, 1.751, 8.479], [10.287, 6.921, 6.455], [9.438, 4.6, 6.693]], "Se": [[6.71, 12.366, 8.772], [10.689, 3.313, 8.213], [6.981, 8.358, 4.177], [13.567, 11.461, 11.078], [2.066, 11.965, 1.193], [0.562, 9.349, 5.219], [4.044, 3.221, 6.589], [2.1, 0.27, 5.049], [4.604, 12.15, 11.859], [10.306, 13.475, 8.886], [5.01, 0.688, 0.895], [1.239, 8.519, 13.145], [4.837, 11.049, 5.672], [12.215, 7.675, 10.916], [3.317, 8.851, 2.698], [0.842, 2.235, 8.263], [2.41, 5.267, 9.415], [9.188, 9.292, 12.845], [1.711, 0.953, 12.458], [8.727, 11.311, 5.998], [7.943, 2.287, 10.688], [9.752, 10.981, 2.458], [1.749, 9.135, 9.085], [7.196, 4.685, 7.658], [0.328, 1.853, 2.185], [9.512, 6.103, 1.312], [10.504, 3.044, 13.378], [7.006, 3.63, 13.558], [9.744, 9.936, 9.198], [6.31, 10.747, 1.27], [4.26, 2.306, 10.179], [12.444, 1.94, 5.49], [3.892, 7.39, 6.275], [11.973, 12.88, 0.082], [5.842, 5.969, 10.821], [11.065, 7.329, 4.218], [9.176, 3.595, 4.589], [9.969, 1.05, 2.581], [12.445, 6.918, 7.474], [3.233, 4.612, 13.233], [9.343, 5.751, 11.128], [5.98, 7.406, 0.498], [8.286, 12.953, 12.977], [0.954, 5.949, 4.341], [6.637, 8.512, 7.905], [13.361, 12.123, 7.466], [4.842, 5.151, 3.027], [6.53, 0.625, 5.469], [13.317, 5.198, 0.234], [2.932, 12.708, 8.859], [12.732, 12.226, 3.74]], "Si": [[8.898, 11.838, 8.302], [6.102, 12.568, 13.547], [1.107, 11.34, 9.116], [3.314, 13.261, 13.397], [8.469, 10.995, 0.537], [0.03, 0.654, 4.11], [2.904, 3.212, 8.546], [6.624, 12.229, 6.479], [11.142, 12.807, 2.206], [9.018, 4.726, 13.157], [13.074, 7.365, 5.316], [5.6, 8.879, 5.924]]}}, "structure_relaxed_by_dft": {"cubic_cell_side_angstrom": 13.633, "positions_angstrom": {"Ge": [[5.436, 7.184, 2.767], [11.319, 4.716, 1.798], [5.836, 1.842, 7.613], [5.591, 5.029, 0.619], [0.451, 9.258, 11.098], [13.1, 7.65, 13.524], [0.335, 0.197, 0.614], [1.236, 0.058, 7.106], [10.781, 8.694, 0.536], [7.471, 4.558, 10.021], [3.846, 4.171, 11.169], [9.097, 9.157, 6.999], [2.517, 7.621, 4.908], [9.737, 1.226, 5.107], [8.83, 1.833, 8.263], [10.242, 6.961, 6.275], [9.215, 4.624, 6.622]], "Se": [[6.934, 12.361, 8.651], [10.625, 3.593, 8.152], [7.183, 7.924, 4.247], [13.561, 11.543, 10.869], [1.946, 12.269, 1.357], [0.831, 9.217, 5.335], [3.758, 2.967, 6.752], [1.871, 0.44, 4.858], [4.326, 11.988, 11.984], [10.416, 0.074, 9.067], [4.993, 0.748, 0.784], [1.433, 8.892, 13.233], [5.142, 10.822, 5.458], [12.404, 7.536, 11.246], [3.432, 8.437, 2.911], [0.612, 1.936, 8.421], [2.017, 4.802, 9.804], [9.361, 9.529, 12.429], [1.593, 1.069, 12.426], [8.962, 11.589, 5.927], [7.973, 2.368, 10.568], [9.864, 10.588, 2.113], [1.67, 9.058, 9.087], [7.05, 4.812, 7.662], [13.576, 1.947, 2.15], [9.532, 6.637, 1.209], [11.056, 3.915, 13.044], [7.563, 3.776, 0.116], [10.197, 10.08, 8.912], [6.368, 10.759, 1.283], [4.113, 1.973, 10.29], [12.157, 1.841, 5.517], [4.174, 7.245, 6.539], [11.886, 12.832, 13.605], [5.579, 5.73, 10.862], [11.352, 7.347, 4.192], [8.873, 3.563, 4.58], [9.583, 0.653, 2.583], [12.256, 6.978, 7.571], [3.476, 4.226, 13.504], [8.989, 6.188, 10.938], [5.95, 7.37, 0.458], [8.093, 12.89, 12.779], [1.137, 5.691, 5.047], [6.97, 8.64, 7.922], [13.208, 12.002, 7.274], [5.169, 4.863, 2.985], [6.084, 0.526, 5.42], [13.482, 6.021, 1.433], [2.88, 12.507, 8.376], [12.649, 12.167, 3.615]], "Si": [[9.204, 12.037, 8.294], [5.944, 12.536, 13.507], [1.026, 11.26, 8.874], [3.175, 13.372, 13.41], [8.401, 10.943, 0.282], [13.37, 0.696, 4.061], [2.659, 2.88, 8.71], [6.685, 12.236, 6.367], [11.064, 12.71, 2.098], [9.228, 5.175, 12.977], [13.22, 7.311, 5.534], [5.844, 8.689, 5.961]]}}, "run_times": ["a learned potential's quench at 0.5 K/ps in LAMMPS, 4 melts to a run, 4 runs (400 atoms): 4,343 to 5,666 s each on 4 vCPUs (AMD EPYC, Intel Xeon).", "a learned potential's quench of 6 small cells in LAMMPS (80 atoms): 234 s on 4 vCPUs (AMD EPYC).", "r²SCAN-D3 relaxation, 6 runs (80 to 81 atoms): 121 to 885 s each on 16 vCPUs (AMD EPYC, Intel Xeon).", "r²SCAN-D3 single point, 6 runs (80 to 81 atoms): 10 to 23 s each on 16 vCPUs (AMD EPYC).", "HSE06 single point, 6 runs (80 to 81 atoms): 28 to 57 s each on 16 vCPUs (AMD EPYC, Intel Xeon)."]}